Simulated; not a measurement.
{"property": "binding of a point defect to a dislocation", "host": "W", "host_structure": "bcc", "dislocation": "1/2⟨111⟩ 71° mixed dislocation", "burgers_vector": "1/2⟨111⟩, 2.73 Å long", "line": "⟨111⟩", "glide_plane": "{110}", "defect": "Fe in place of W", "series": ["Substitutes for W, and its vacancy, at the 1/2⟨111⟩ 71° mixed dislocation in W, by defect", "Fe in place of W at the dislocations of W, by dislocation", "Substitutional Fe at the 1/2⟨111⟩ 71° mixed dislocation in bcc elements, by host"], "definition": "The defect's energy in the perfect crystal less that at its best place found at the core, each over the same cell without it, so that a positive value means attraction. The defect is defined by the atoms added and removed, and may take any shape.", "cell": "A periodic cell of 609 atoms, 8.2 Å long along the line, has two straight dislocations of opposite sign. Each lies 22 Å from the nearest other, and the cell was strained to cancel its mean normal stresses across the line, which leaves shear stresses of up to 0.9 GPa. One dislocation takes the defect.", "method": "Plane-wave PAW DFT in our DFT code, at 0 K, with no vibrations or spin–orbit coupling. Every run has a cutoff of 330 eV (the middle of its fade, and below the program's default for many elements), with our DFT code's larger frozen core for W, and Gaussian smearing of 0.25 eV. PBEsol relaxed the structures, at its own lattice. The values in r²SCAN and RPBE are single points on those, scaled to each one's own volume. Each supercell's energy follows our DFT code's search for lower electronic states, magnetic ones included. The reference is a perfect supercell of 216 atoms with the same length along the line. Forces are under 0.02 eV/Å, with the atoms over 11 Å across the line from the defect held, on a 1×1×2 k-mesh that is shifted by a quarter step. Half-shifted meshes of 1×2×6 and 3×3×8 in the two cells, run from the same moments with no new search, change PBEsol's binding by -0.02 eV, which is added to each method's value. They also decide between places within 0.08 eV.", "search": "At the core the learned potential PET-OMat made 31 relaxations, from unlike sites and from random leaps. DFT relaxed 5 structures: the lowest of those and some sites picked for their strain or bonding. The perfect crystal was searched likewise, with 1 in DFT.", "known_errors": "This kind of calculation narrowly missed its check against measurements. r²SCAN gave 9 of 13 bindings within a factor of 1.5 (median error 18%), while H in Al, N in Fe, O in Ta and Ag in Al were 36 to 70% too weak. Differences between like cases had 13 of 16 signs right, but a median error of 53%, where 50% was allowed. That covers only the hosts Al, Fe, Ni, Cu, Ag, Ta and W. In a test with embedded-atom potentials, this cell bound a vacancy 9% more strongly in W and 9% more strongly in Fe than a cell over twice as wide. In 5 DFT repeats, a line at least half as long again changed the binding by 0.015 eV (3%) on average. In 11 random cases, a search twice as wide and from another seed changed none by over 0.03 eV (3%). On nine bindings in Al, Cu, Mo and W, eight of them in smaller cells, r²SCAN in VASP differed by 0.012 eV (2%) on average, and by at most 0.035 eV (9%). On 27 in Al, Nb and Ta it differed by 0.029 eV (4%) on average, and most for Fe, whose moments differed too: by 0.12 eV (14%) in Ta, and by 0.23 eV in Nb, where our DFT code found no binding. In 58 tests of r²SCAN, PBEsol and RPBE on small cells, these settings gave forces within 0.5% of those at 600 eV with the default cores.", "binding_energy_eV": {"PBEsol": 1.3, "r²SCAN": 0.99, "RPBE": 1.04}, "agreement": "All find attraction. They span 0.31 eV, or 28% of their mean size.", "by_place": {"about": "PBEsol's binding at each unlike place that it relaxed, on the relaxations' mesh, plus the finer meshes' change of the best place's binding. So the other rows can be 0.1 eV off.", "columns": ["x from the core's middle (Å)", "y", "the clean site's volume (% over the crystal's)", "nearest atoms", "binding (eV)"], "rows": [[-1.2, -0.6, -3.1, "11 W at 2.39–2.98 Å", 1.3], [1.2, -0.6, -2.9, "10 W at 2.39–2.97 Å", 1.28], [0.0, -2.8, -5.1, "14 W at 2.57–3.12 Å", 0.44], [-1.7, 1.9, 13.0, "10 W at 2.60–3.17 Å", 0.16], [-16.2, 0.2, -0.1, "14 W at 2.70–3.14 Å", 0.01, "between the dislocations"]]}, "structures_in_PBEsol": {"about": "Of the main states. Atoms are given in Å from the guest, with z along the line, and at the core y normal to {110}. The crystal's nearest neighbours are 2.73 Å apart. A Löwdin charge depends on its basis, and suits only a comparison of the two places.", "clean_core": {"atoms_unlike_the_crystal's_by_common_neighbour_analysis_in_2.73_ang_of_line": {"other": 4}}, "at_the_core": {"ang_from_the_core's_middle": 1.4, "side": "the extra half-plane's (compressed)", "clean_site's_Voronoi_volume_percent_over_the_crystal's": -3.1, "nearest_atoms": "11 W at 2.39–2.98 Å", "ang_off_its_site": 0.16, "host_atoms_that_moved_over_0.3_bonds": 0, "Lowdin_charge_e": 0.36, "moment_added_to_the_cell_muB": 0.9, "guest's_Hirshfeld_moment_muB": 0.81, "atoms": ["Fe 0.00 0.00 0.00", "W 2.22 0.23 0.85", "W -2.25 0.33 -0.83", "W -1.25 -2.02 0.94", "W 1.19 -2.08 -0.93", "W 0.03 0.15 2.70", "W 0.02 0.13 -2.71", "W -0.28 2.48 1.22", "W -0.31 2.46 -1.46", "W 2.31 0.19 -1.82", "W -1.25 -2.04 -1.77", "W -2.31 0.30 1.86", "W 1.20 -2.09 1.79", "W 2.89 2.56 -0.29", "W -3.12 2.64 0.22"]}, "in_the_perfect_crystal": {"nearest_atoms": "14 W at 2.71–3.13 Å", "ang_off_its_site": 0.0, "host_atoms_that_moved_over_0.3_bonds": 0, "Lowdin_charge_e": 0.52, "moment_added_to_the_cell_muB": 2.7, "guest's_Hirshfeld_moment_muB": 2.21, "atoms": ["Fe 0.00 0.00 0.00", "W -1.28 -2.21 0.90", "W 1.28 2.21 -0.90", "W -2.56 0.00 -0.90", "W 1.28 -2.21 -0.90", "W 2.56 0.00 0.90", "W -1.28 2.22 0.90", "W 0.00 0.00 -2.72", "W 0.00 0.00 2.72", "W 1.28 -2.21 1.81", "W -1.28 2.21 -1.81", "W -1.28 -2.21 -1.81", "W 2.56 0.00 -1.81", "W -2.55 0.00 1.81", "W 1.28 2.21 1.81"]}}, "run_times": ["PBEsol relaxation of the host alone in the dipole's cell, with a search for lower electronic states, in our DFT code (609 atoms): 134 s on one H200.", "a search of a defect's sites and shapes, with the learned potential PET-OMat, 2 runs (216 to 609 atoms): 111 to 115 s each on 16 vCPUs (AMD EPYC).", "PBEsol relaxation of the defect in the dipole's cell, with a search for lower electronic states, in our DFT code, 5 runs (609 atoms): 112 to 163 s each on one H100.", "PBEsol single point of the host alone in the dipole's cell, on a finer mesh, in our DFT code, 2 runs (609 atoms): 31 to 82 s each on one H100.", "PBEsol single point of the defect in the dipole's cell, on a finer mesh, in our DFT code, which lacked memory, which ended unfinished, 2 runs: 542 to 557 s each on 32 vCPUs (AMD EPYC).", "PBEsol single point of the defect in the dipole's cell, on a finer mesh, in our DFT code, 2 runs (609 atoms): 81 to 88 s each on one H100.", "r²SCAN single point of the defect in the dipole's cell, with a search for lower electronic states, in our DFT code (609 atoms): 108 s on one H100.", "r²SCAN single point of the host alone in the dipole's cell, with a search for lower electronic states, in our DFT code (609 atoms): 190 s on one H200.", "RPBE single point of the defect in the dipole's cell, with a search for lower electronic states, in our DFT code (609 atoms): 95 s on one H100.", "RPBE single point of the host alone in the dipole's cell, with a search for lower electronic states, in our DFT code (609 atoms): 99 s on one H100.", "PBEsol relaxation of the host alone in the perfect supercell, with a search for lower electronic states, in our DFT code (216 atoms): 1,036 s on 8 vCPUs (AMD EPYC).", "PBEsol relaxation of the defect in the perfect supercell, with a search for lower electronic states, in our DFT code, which lacked memory, which ended unfinished: 1,230 s on 8 vCPUs (AMD EPYC).", "PBEsol relaxation of the defect in the perfect supercell, with a search for lower electronic states, in our DFT code (216 atoms): 618 s on 16 vCPUs (AMD EPYC).", "PBEsol single point of the host alone in the perfect supercell, on a finer mesh, in our DFT code (216 atoms): 25 s on one H200.", "PBEsol single point of the defect in the perfect supercell, on a finer mesh, in our DFT code (216 atoms): 44 s on one H200.", "r²SCAN single point of the defect in the perfect supercell, with a search for lower electronic states, in our DFT code (216 atoms): 1,414 s on 8 vCPUs (AMD EPYC).", "r²SCAN single point of the host alone in the perfect supercell, with a search for lower electronic states, in our DFT code (216 atoms): 1,299 s on 8 vCPUs (AMD EPYC).", "RPBE single point of the defect in the perfect supercell, with a search for lower electronic states, in our DFT code (216 atoms): 1,211 s on 8 vCPUs (AMD EPYC).", "RPBE single point of the host alone in the perfect supercell, with a search for lower electronic states, in our DFT code (216 atoms): 767 s on 8 vCPUs (AMD EPYC)."]}